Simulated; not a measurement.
{"material": "Fm-3m Cs₂GeF₆(111) on R-3m Sb₂Te₂Se(0001)", "family": "junctions of semiconductors and insulators", "design": {"substrate": "Sb2Te2Se", "film": "Cs2GeF6", "fit": 1}, "method": "One abrupt interface between two stoichiometric slabs in vacuum, at 0 K, with the film strained to the substrate. Indices are on the axes of each space group's standard setting. Each crystal was relaxed beforehand in r²SCAN+rVV10 in VASP. The learned potential PET-MAD ranked its faces and endings, and with D3 chose the arrangement, and but for magnetic metals and some other magnets set the film's thinning and inner displacements and each slab's far face, which DFT holds as they are. r²SCAN+rVV10 in our DFT code (PAW, 480 eV, dipole correction) relaxed up to 6 Å on each side of the interface, and the same atoms of each slab alone, for up to three pairs of endings. The values are those of the pair with the highest work of separation less the cost of its two cuts, which is the potential's less what the bare slabs gain in DFT. Band edges are those of the unstrained bulk crystals in HSE06, plus any spin–orbit shift, lined up by the atoms' potentials in each slab's middle, and followed to the interface along any field there. The spin–orbit shifts of Sb₂Te₂Se are HSE06's own, on that build. They're how far the whole zone's edges move, against the mean potential, when the coupling is turned on. The spin–orbit shifts of Cs₂GeF₆ are from r²SCAN in VASP.", "check_against_measurements": {"summary": "The valence offsets were compared with published measurements on 103 pairs, whatever face was measured, and the conduction offsets on 40, many of them derived from measured gaps. They were 0.91 and 0.93 eV off (root mean square). Half of the valence offsets were within 0.38 eV, but 19 missed by over 1 eV, and the worst by 3.9 eV. Sorted afterwards, those with a face that is said to be made neutral by a partly filled plane, or with a warning of a field, did no better than predicting no change, and those with a gap of over 6 eV were about 1.2 eV off. The work and the dipole are unchecked. About a fifth of the library was added after this comparison: most of its magnets, ordered alloys and semimetals, every crystal of over 24 atoms, and those with Pr, Nd or a noble gas.", "properties": {"valence offset": {"bar": "missed, with a mean error in a change of 0.92 eV, against a bar of 0.35 and 1.76 for predicting no change", "least_change_taken_as_resolved": "0.95 eV"}, "conduction offset": {"bar": "missed, with a mean error in a change of 0.70 eV, against a bar of 0.35 and 1.42 for predicting no change", "least_change_taken_as_resolved": "0.95 eV"}}}, "known_limit": "Our DFT code often warns that a k-mesh, which is shifted off Γ, lacks the crystal's symmetry. For 107 bulk crystals with that warning, the HSE06 gaps were within 0.1 eV of VASP's. Its effect on the slabs is untested.", "warnings": ["Nothing tests how far the two crystals would react in time, or whether this interface could be grown. Other faces, endings or oxygen contents can give very different values."], "caution": "Some of these results are doubtful; see the notes after them.", "substrate": {"formula": "Sb2Te2Se", "space_group": "R-3m", "lattice_lengths_A": [4.199, 4.199, 30.421], "face": "(0001)", "cells_in_the_ending": 1, "outer_planes_before_relaxing": "Te, Sb at 1.7 Å", "on_the_relaxed_bare_face": "each element's outermost atom lies at a depth of 0.0 Å for Te, 1.7 Å for Sb and 3.5 Å for Se", "hse06_gap_eV": null, "r2scan_rvv10_gap_without_spin_orbit_coupling_eV": 0.17, "spin_orbit_coupling_included": true, "bare_ionisation_energy_eV": null, "bare_electron_affinity_eV": null}, "film": {"formula": "Cs2GeF6", "space_group": "Fm-3m", "lattice_lengths_A": [8.836, 8.836, 8.836], "face": "(111)", "cells_in_the_ending": 1, "outer_planes_before_relaxing": "CsF₃, Ge at 1.3 Å, CsF₃ at 2.4 Å", "on_the_relaxed_bare_face": "each element's outermost atom lies at a depth of 0.0 Å for Cs, 0.1 Å for F and 1.1 Å for Ge", "note": "The lattice lengths are the unstrained crystal's, and the bare levels the strained film's.", "hse06_gap_eV": 8.79, "r2scan_rvv10_gap_without_spin_orbit_coupling_eV": 7.32, "spin_orbit_coupling_included": true, "bare_ionisation_energy_eV": 9.63, "bare_electron_affinity_eV": 0.84}, "fit": "3 cells of Cs₂GeF₆(111) on 7 of Sb₂Te₂Se(0001), with [2-1-1] along [41-50], in 106.9 Å² and 213 atoms; the film is strained by +2.7% and +2.7% in the plane and −1.8% along its normal", "values": {"valence_offset_eV": null, "conduction_offset_eV": null, "work_of_separation_J_per_m2": 0.17, "shortest_distance_across_A": 3.54, "interface_dipole_eV": -0.26, "alignment": null}, "standard_errors": {}, "definitions": {"valence_offset_eV": "The film's valence edge less the substrate's.", "conduction_offset_eV": "The film's conduction edge less the substrate's.", "work_of_separation_J_per_m2": "The energy to part the interface into two relaxed slabs, with the film still strained.", "shortest_distance_across_A": "The shortest distance between an atom of the substrate and one of the film.", "interface_dipole_eV": "How far joining raises the film's levels against the substrate's, from where a common vacuum level puts them."}, "search": ["the learned potential PET-MAD, with D3's dispersion, relaxed 32 placings, and has a work of separation of 0.19 J/m² for this one", "Sb₂Te₂Se ends, before relaxing and in one cell of its face, in Te, Sb at 1.7 Å", "Cs₂GeF₆ ends, before relaxing and in one cell of its face, in CsF₃, Ge at 1.3 Å, CsF₃ at 2.4 Å"], "other_endings": [], "bonding": "shortest distance across 3.54 Å (F–Te, the film's atom first); contacts within 1.17 times their covalent radii and 0.7 Å of both atoms' shortest: Cs–Te 6.5 per nm² at 3.70–4.21 Å", "structure": {"cell_A": [[-2.1, 10.91, 0.0], [-8.398, -7.273, 0.0], [0.0, 0.0, 61.44]], "symbols": "Te Sb Se Sb Te Te Sb Se Sb Te Te Sb Se Sb Te Te Sb Se Sb Te Te Sb Se Sb Te Te Sb Se Sb Te Te Sb Se Sb Te Te Sb Se Sb Te Te Sb Se Sb Te Te Sb Se Sb Te Te Sb Se Sb Te Te Sb Se Sb Te Te Sb Se Sb Te Te Sb Se Sb Te Te Sb Se Sb Te Te Sb Se Sb Te Te Sb Se Sb Te Te Sb Se Sb Te Te Sb Se Sb Te Te Sb Se Sb Te Te Sb Se Sb Te Cs F F F Ge F F F Cs Cs F F F Ge F F F Cs Cs F F F Ge F F F Cs Cs F F F Ge F F F Cs Cs F F F Ge F F F Cs Cs F F F Ge F F F Cs Cs F F F Ge F F F Cs Cs F F F Ge F F F Cs Cs F F F Ge F F F Cs Cs F F F Ge F F F Cs Cs F F F Ge F F F Cs Cs F F F Ge F F F Cs", "substrate_atoms": 105, "positions_from_the_learned_potential_A": [[-4.19, -0.0, 6.71], [-4.2, -2.42, 8.43], [-6.29, -1.21, 10.23], [-4.2, -0.0, 12.02], [-4.2, -2.42, 13.76], [-6.3, -1.21, 16.86], [-6.3, -3.64, 18.6], [-4.2, -2.42, 20.38], [-6.3, -1.21, 22.16], [-6.3, -3.64, 23.9], [-4.2, -2.42, 27.0], [-6.3, -1.21, 28.74], [-6.29, -3.64, 30.52], [-4.22, -2.41, 32.35], [-6.31, -1.22, 34.07], [-6.29, 3.64, 6.71], [-6.29, 1.21, 8.43], [-8.39, 2.43, 10.23], [-6.3, 3.64, 12.02], [-6.3, 1.21, 13.76], [-8.4, 2.42, 16.86], [-8.4, 0.0, 18.6], [-6.3, 1.21, 20.38], [-8.4, 2.42, 22.16], [-8.4, 0.0, 23.9], [-6.3, 1.21, 27.0], [-8.4, 2.42, 28.74], [-8.4, 0.0, 30.52], [-6.29, 1.21, 32.35], [-8.4, 2.41, 34.07], [-2.09, 3.64, 6.71], [-2.1, 1.21, 8.43], [-4.19, 2.43, 10.23], [-2.1, 3.64, 12.02], [-2.1, 1.21, 13.76], [-4.2, 2.42, 16.86], [-4.2, 0.0, 18.6], [-2.1, 1.21, 20.38], [-4.2, 2.42, 22.16], [-4.2, 0.0, 23.9], [-2.1, 1.21, 27.0], [-4.2, 2.42, 28.74], [-4.2, 0.0, 30.53], [-2.11, 1.2, 32.35], [-4.21, 2.44, 34.06], [-4.19, 7.27, 6.71], [-4.2, 4.85, 8.43], [-6.29, 6.06, 10.23], [-4.2, 7.27, 12.02], [-4.2, 4.85, 13.76], [-6.3, 6.06, 16.86], [-6.3, 3.64, 18.6], [-4.2, 4.85, 20.38], [-6.3, 6.06, 22.16], [-6.3, 3.64, 23.9], [-4.2, 4.85, 27.0], [-6.3, 6.06, 28.74], [-6.31, 3.63, 30.52], [-4.24, 4.85, 32.29], [-6.28, 6.07, 34.05], [-6.29, -3.64, 6.71], [-8.39, 4.85, 8.43], [-8.39, -4.85, 10.23], [-6.3, -3.64, 12.02], [-8.4, 4.85, 13.76], [-8.4, -4.85, 16.86], [-10.5, 3.64, 18.6], [-8.4, 4.85, 20.38], [-8.4, -4.85, 22.16], [-10.5, 3.64, 23.9], [-8.4, 4.85, 27.0], [-8.4, -4.85, 28.74], [-8.4, -7.26, 30.51], [-8.4, 4.85, 32.36], [-8.41, -4.84, 34.07], [-8.39, -0.0, 6.71], [-8.39, -2.42, 8.43], [-2.09, 6.06, 10.23], [-8.4, -0.0, 12.02], [-8.4, -2.42, 13.76], [-2.1, 6.06, 16.86], [-2.1, 3.64, 18.6], [-8.4, -2.42, 20.38], [-2.1, 6.06, 22.16], [-2.1, 3.64, 23.9], [-8.4, -2.42, 27.0], [-2.1, 6.06, 28.74], [-2.09, 3.64, 30.52], [-8.39, -2.46, 32.31], [-2.11, 6.06, 33.94], [-10.49, 3.64, 6.71], [-2.1, 8.49, 8.43], [-2.09, -1.21, 10.23], [-2.1, 10.91, 12.02], [-2.1, 8.49, 13.76], [-2.1, -1.21, 16.86], [-4.2, 7.27, 18.6], [-2.1, 8.49, 20.38], [-2.1, -1.21, 22.16], [-4.2, 7.27, 23.9], [-2.1, 8.49, 27.0], [-2.1, -1.21, 28.74], [-4.2, 7.27, 30.51], [-2.08, 8.51, 32.29], [-2.08, -1.22, 34.05], [-2.57, 9.71, 54.73], [-1.46, 3.89, 54.63], [-8.6, 0.23, 54.63], [-3.96, 6.79, 54.63], [-5.37, 7.28, 53.62], [-0.89, 0.98, 52.56], [-4.26, 8.25, 52.57], [-8.87, 1.7, 52.56], [-1.87, 6.07, 52.36], [-5.36, 7.29, 49.75], [-2.27, 7.49, 49.59], [-2.89, 5.01, 49.59], [-8.83, -1.55, 49.59], [-1.87, 6.07, 48.54], [-1.46, 4.66, 47.49], [-9.24, -0.14, 47.49], [-3.3, 6.43, 47.49], [-2.57, 9.71, 47.33], [-1.87, 6.07, 44.74], [-0.87, 0.21, 44.58], [-3.59, 8.65, 44.58], [-9.53, 2.08, 44.58], [-2.57, 9.71, 43.53], [-2.16, 8.3, 42.48], [-9.94, 3.5, 42.48], [-1.9, -0.85, 42.48], [-5.37, 7.28, 42.32], [-2.58, 9.72, 39.72], [-1.47, 3.84, 39.55], [-8.55, 0.28, 39.56], [-4.03, 6.82, 39.54], [-5.39, 7.29, 38.43], [-0.89, 0.99, 37.38], [-4.24, 8.25, 37.43], [-8.93, 1.69, 37.46], [-1.88, 6.07, 37.62], [-6.76, -2.41, 54.73], [-7.76, 2.68, 54.63], [-6.5, 6.29, 54.63], [-8.16, -5.33, 54.63], [-1.17, 2.43, 53.62], [-7.19, -0.23, 52.56], [-8.45, -3.87, 52.57], [-4.67, -3.15, 52.56], [-8.17, 4.85, 52.36], [-1.17, 2.44, 49.75], [-6.47, -4.63, 49.59], [-9.18, 3.8, 49.59], [-6.73, 4.51, 49.59], [-8.16, 4.86, 48.54], [-7.76, 3.45, 47.49], [-7.14, 5.92, 47.49], [-7.49, -5.7, 47.49], [-6.76, -2.41, 47.33], [-8.16, 4.86, 44.74], [-7.17, -1.0, 44.58], [-7.78, -3.47, 44.58], [-5.33, -2.77, 44.58], [-6.76, -2.41, 43.53], [-6.36, -3.83, 42.48], [-5.74, -1.35, 42.48], [-8.19, -2.06, 42.48], [-1.17, 2.44, 42.32], [-6.76, -2.41, 39.72], [-7.74, 2.69, 39.49], [-6.52, 6.33, 39.48], [-8.19, -5.35, 39.49], [-1.18, 2.42, 38.44], [-7.22, -0.24, 37.44], [-8.45, -3.83, 37.46], [-4.68, -3.16, 37.37], [-8.19, 4.86, 37.39], [-4.67, 3.65, 54.73], [-3.56, -2.17, 54.63], [-2.3, 1.44, 54.63], [-6.06, 0.73, 54.63], [-7.47, 1.22, 53.62], [-5.09, 5.83, 52.56], [-6.36, 2.19, 52.57], [-2.57, 2.91, 52.56], [-3.97, 0.01, 52.36], [-7.46, 1.22, 49.75], [-4.37, 1.43, 49.59], [-4.99, -1.05, 49.59], [-2.54, -0.34, 49.59], [-3.96, 0.01, 48.54], [-3.56, -1.4, 47.49], [-2.94, 1.07, 47.49], [-5.39, 0.36, 47.49], [-4.67, 3.65, 47.33], [-3.96, 0.01, 44.74], [-5.07, 5.06, 44.58], [-5.69, 2.59, 44.58], [-3.24, 3.29, 44.58], [-4.66, 3.65, 43.53], [-4.26, 2.23, 42.48], [-3.64, 4.71, 42.48], [-6.09, 4.0, 42.48], [-7.46, 1.22, 42.32], [-4.68, 3.65, 39.72], [-3.6, -2.16, 39.46], [-2.3, 1.43, 39.47], [-6.06, 0.78, 39.47], [-7.48, 1.23, 38.44], [-5.08, 5.81, 37.45], [-6.39, 2.2, 37.37], [-2.59, 2.94, 37.43], [-3.99, 0.02, 37.37]], "relaxed_positions_A": [[-4.19, -0.0, 6.71], [-4.2, -2.42, 8.43], [-6.29, -1.21, 10.23], [-4.2, 0.0, 12.02], [-4.2, -2.42, 13.76], [-6.3, -1.21, 16.86], [-6.3, -3.64, 18.6], [-4.2, -2.42, 20.38], [-6.3, -1.21, 22.16], [-6.3, -3.64, 23.9], [-4.2, -2.42, 27.0], [-6.3, -1.21, 28.74], [-6.29, -3.64, 30.52], [-4.21, -2.4, 32.34], [-6.3, -1.22, 34.07], [-6.29, 3.64, 6.71], [-6.29, 1.21, 8.43], [-8.39, 2.43, 10.23], [-6.3, 3.64, 12.02], [-6.3, 1.21, 13.76], [-8.4, 2.42, 16.86], [-8.4, 0.0, 18.6], [-6.3, 1.21, 20.38], [-8.4, 2.42, 22.16], [-8.4, 0.0, 23.9], [-6.3, 1.21, 27.0], [-8.4, 2.42, 28.74], [-8.4, 0.0, 30.53], [-6.28, 1.21, 32.35], [-8.4, 2.41, 34.05], [-2.09, 3.64, 6.71], [-2.1, 1.21, 8.43], [-4.19, 2.43, 10.23], [-2.1, 3.64, 12.02], [-2.1, 1.21, 13.76], [-4.2, 2.42, 16.86], [-4.2, 0.0, 18.6], [-2.1, 1.21, 20.38], [-4.2, 2.42, 22.16], [-4.2, 0.0, 23.9], [-2.1, 1.21, 27.0], [-4.2, 2.42, 28.74], [-4.2, 0.0, 30.53], [-2.1, 1.21, 32.34], [-4.2, 2.44, 34.06], [-4.19, 7.27, 6.71], [-4.2, 4.85, 8.43], [-6.29, 6.06, 10.23], [-4.2, 7.27, 12.02], [-4.2, 4.85, 13.76], [-6.3, 6.06, 16.86], [-6.3, 3.64, 18.6], [-4.2, 4.85, 20.38], [-6.3, 6.06, 22.16], [-6.3, 3.64, 23.9], [-4.2, 4.85, 27.0], [-6.3, 6.06, 28.74], [-6.31, 3.63, 30.52], [-4.23, 4.85, 32.26], [-6.28, 6.07, 34.04], [-6.29, -3.64, 6.71], [-8.39, 4.85, 8.43], [-8.39, -4.85, 10.23], [-6.3, -3.64, 12.02], [-8.4, 4.85, 13.76], [-8.4, -4.85, 16.86], [-10.5, 3.64, 18.6], [-8.4, 4.85, 20.38], [-8.4, -4.85, 22.16], [-10.5, 3.64, 23.9], [-8.4, 4.85, 27.0], [-8.4, -4.85, 28.74], [-8.4, -7.26, 30.52], [-8.4, 4.85, 32.34], [-8.4, -4.84, 34.06], [-8.39, -0.0, 6.71], [-8.39, -2.42, 8.43], [-2.09, 6.06, 10.23], [-8.4, 0.0, 12.02], [-8.4, -2.42, 13.76], [-2.1, 6.06, 16.86], [-2.1, 3.64, 18.6], [-8.4, -2.42, 20.38], [-2.1, 6.06, 22.16], [-2.1, 3.64, 23.9], [-8.4, -2.42, 27.0], [-2.1, 6.06, 28.74], [-2.09, 3.64, 30.53], [-8.38, -2.45, 32.28], [-2.1, 6.06, 33.93], [-10.49, 3.64, 6.71], [-2.1, 8.49, 8.43], [-2.09, -1.21, 10.23], [-2.1, 10.91, 12.02], [-2.1, 8.49, 13.76], [-2.1, -1.21, 16.86], [-4.2, 7.27, 18.6], [-2.1, 8.49, 20.38], [-2.1, -1.21, 22.16], [-4.2, 7.27, 23.9], [-2.1, 8.49, 27.0], [-2.1, -1.21, 28.74], [-4.2, 7.27, 30.52], [-2.08, 8.51, 32.26], [-2.07, -1.22, 34.04], [-2.58, 9.71, 54.69], [-1.47, 3.89, 54.59], [-8.61, 0.23, 54.59], [-3.97, 6.79, 54.59], [-5.38, 7.28, 53.58], [-0.9, 0.98, 52.52], [-4.27, 8.25, 52.52], [-8.88, 1.7, 52.52], [-1.88, 6.07, 52.31], [-5.38, 7.28, 49.71], [-2.29, 7.49, 49.55], [-2.9, 5.01, 49.55], [-8.85, -1.56, 49.55], [-1.88, 6.07, 48.5], [-1.47, 4.66, 47.45], [-9.26, -0.14, 47.45], [-3.31, 6.42, 47.45], [-2.58, 9.71, 47.29], [-1.88, 6.07, 44.7], [-0.89, 0.21, 44.54], [-3.6, 8.65, 44.54], [-9.55, 2.08, 44.54], [-2.58, 9.71, 43.49], [-2.17, 8.29, 42.44], [-9.96, 3.5, 42.44], [-1.91, -0.85, 42.44], [-5.38, 7.28, 42.28], [-2.6, 9.72, 39.68], [-1.47, 3.83, 39.56], [-8.55, 0.28, 39.57], [-4.04, 6.82, 39.55], [-5.4, 7.29, 38.44], [-0.9, 0.98, 37.4], [-4.25, 8.25, 37.45], [-8.92, 1.7, 37.49], [-1.87, 6.07, 37.63], [-6.78, -2.42, 54.69], [-7.77, 2.68, 54.59], [-6.51, 6.29, 54.59], [-8.17, -5.34, 54.59], [-1.19, 2.43, 53.58], [-7.2, -0.23, 52.52], [-8.47, -3.88, 52.52], [-4.68, -3.15, 52.52], [-8.18, 4.85, 52.31], [-1.18, 2.44, 49.71], [-6.48, -4.64, 49.55], [-9.2, 3.8, 49.55], [-6.75, 4.5, 49.55], [-8.18, 4.86, 48.5], [-7.77, 3.45, 47.45], [-7.16, 5.92, 47.45], [-7.51, -5.7, 47.45], [-6.78, -2.41, 47.29], [-8.18, 4.86, 44.7], [-7.18, -1.0, 44.54], [-7.8, -3.47, 44.54], [-5.35, -2.77, 44.54], [-6.78, -2.41, 43.49], [-6.37, -3.83, 42.44], [-5.76, -1.35, 42.44], [-8.21, -2.06, 42.44], [-1.18, 2.43, 42.28], [-6.77, -2.42, 39.68], [-7.74, 2.7, 39.5], [-6.53, 6.33, 39.49], [-8.19, -5.36, 39.5], [-1.18, 2.42, 38.45], [-7.22, -0.24, 37.46], [-8.45, -3.84, 37.48], [-4.69, -3.15, 37.4], [-8.2, 4.86, 37.37], [-4.68, 3.65, 54.69], [-3.57, -2.17, 54.59], [-2.31, 1.44, 54.59], [-6.07, 0.72, 54.59], [-7.48, 1.21, 53.58], [-5.1, 5.83, 52.52], [-6.37, 2.18, 52.52], [-2.58, 2.91, 52.52], [-3.98, 0.0, 52.31], [-7.48, 1.22, 49.71], [-4.39, 1.43, 49.55], [-5.0, -1.05, 49.55], [-2.55, -0.34, 49.55], [-3.98, 0.01, 48.5], [-3.57, -1.4, 47.45], [-2.96, 1.07, 47.45], [-5.41, 0.36, 47.45], [-4.68, 3.65, 47.29], [-3.98, 0.01, 44.7], [-5.09, 5.06, 44.54], [-5.7, 2.59, 44.54], [-3.25, 3.29, 44.54], [-4.68, 3.65, 43.49], [-4.27, 2.23, 42.44], [-3.66, 4.71, 42.44], [-6.11, 4.0, 42.44], [-7.48, 1.22, 42.28], [-4.69, 3.64, 39.67], [-3.6, -2.16, 39.48], [-2.3, 1.43, 39.48], [-6.06, 0.78, 39.49], [-7.48, 1.24, 38.45], [-5.09, 5.81, 37.46], [-6.38, 2.2, 37.4], [-2.59, 2.93, 37.45], [-4.0, 0.01, 37.36]], "largest_force_eV_per_A": 0.011}, "notes_on_the_results": {"warnings": ["Over the whole zone, and with spin–orbit coupling, HSE06 leaves Sb₂Te₂Se next to no gap, so it has no band edges to line up."], "why_null": "Values of hse06_gap_eV, bare_ionisation_energy_eV, bare_electron_affinity_eV, valence_offset_eV, conduction_offset_eV and alignment that aren't known to be sound are left out."}, "run_times": ["structure search with the learned potential PET-MAD and D3 (213 atoms): 425 s on 16 vCPUs (AMD EPYC).", "r²SCAN+rVV10 potentials and edges of a bulk crystal in our DFT code, 2 runs (5 to 9 atoms): 5 to 9 s each on 16 vCPUs (AMD EPYC).", "HSE06 band edges of a bulk crystal in our DFT code, 2 runs (5 to 9 atoms): 7 to 10 s each on 16 vCPUs (AMD EPYC).", "r²SCAN+rVV10 relaxation of a slab in our DFT code, 3 runs (105 to 213 atoms): 52 to 2,292 s each on 16 vCPUs (AMD EPYC, Intel Xeon).", "r²SCAN+rVV10 single point of a slab in our DFT code, 3 runs (105 to 213 atoms): 37 to 426 s each on 16 vCPUs (AMD EPYC, Intel Xeon).", "HSE06 band edges of Sb₂Te₂Se, at listed points and over the zone, in our DFT code (5 atoms): 17 s on 16 vCPUs (AMD EPYC).", "HSE06 band edges of Sb₂Te₂Se over the zone, without and with spin–orbit coupling, each started from r²SCAN, in our DFT code (5 atoms): 66 s on 16 vCPUs (Intel Xeon).", "HSE06 band edges of Cs₂GeF₆, at listed points and over the zone, in our DFT code (9 atoms): 10 s on 16 vCPUs (Intel Xeon)."]}